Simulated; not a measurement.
{"material": "Fm-3m TaC(100) on I4/mmm Ba₂ZrS₄(001)", "family": "metals on semiconductors and insulators", "design": {"substrate": "Ba2ZrS4", "film": "TaC", "fit": 1}, "method": "One abrupt interface between two stoichiometric slabs in vacuum, at 0 K, with the film strained to the substrate. Indices are on the axes of each space group's standard setting. Each crystal was relaxed beforehand in r²SCAN+rVV10 in VASP. The learned potential PET-MAD ranked its faces and endings, and with D3 chose the arrangement, and but for magnetic metals and some other magnets set the film's thinning and inner displacements and each slab's far face, which DFT holds as they are. r²SCAN+rVV10 in our DFT code (PAW, 480 eV, dipole correction) relaxed up to 6 Å on each side of the interface, and the same atoms of each slab alone, for up to three pairs of endings. The values are those of the pair with the highest work of separation less the cost of its two cuts, which is the potential's less what the bare slabs gain in DFT. Band edges are those of the unstrained bulk crystals in HSE06, plus any spin–orbit shift from r²SCAN in VASP, lined up by the atoms' potentials in each slab's middle, and followed to the interface along any field there.", "check_against_measurements": {"summary": "The barriers were compared with published measurements on 249 pairs, whatever face was measured and with a pair's two barriers related by its measured gap, and were 0.45 eV off for electrons and 0.53 for holes (root mean square), with the largest misses on wide gaps. Their differences between two substrates under one metal beat predicting none, though for electrons only narrowly without the gaps of over 5 eV, but those between two metals on one substrate didn't: they were 0.44 eV off against 0.38, though 70% of those measured at 0.2 eV or more had the right sign. The works were compared with those of 62 pairs, mostly from liquid drops on ceramics or glass and then raised by 28% (the median by which the solid metals' calculated surface energies exceed their liquids' measured surface tensions), and were 0.76 J/m² too high on average, most of all on nitrides, SiC and diamond, and their differences were worse than predicting none (1.04 against 0.54 J/m²). The dipole is unchecked. Where two metals' barriers were calculated to differ by 0.65 eV or more, the measured difference was typically a third of that, so a ranking of metals is the calculation's, and may not hold in real contacts. The 25 electron barriers that were calculated at 0.6 eV or less, with 1.5 eV or more for holes, were 0.5 eV too low on average. About a fifth of the library was added after this comparison: most of its magnets, ordered alloys and semimetals, every crystal of over 24 atoms, and those with Pr, Nd or a noble gas. Eleven electron barriers with those metals, seven of them Cr's, were then 0.77 eV off, or 0.43 without Cr on BN, which was 2.2 eV too low. Three more were stopped unfinished.", "properties": {"electron barrier": {"bar": "missed, with an error in a change of substrate of 0.63 eV, against a bar of 0.40 and 1.31 for predicting no change", "least_change_taken_as_resolved": "0.65 eV"}, "hole barrier": {"bar": "missed, with an error in a change of substrate of 0.80 eV, against a bar of 0.40 and 1.71 for predicting no change", "least_change_taken_as_resolved": "0.8 eV"}}, "failed": {"a barrier's change between two metals on one substrate": "an error of 0.44 eV, against a bar of 0.40 and 0.38 for predicting no change", "work of separation": "an error in a change of 1.04 J/m², against a bar of 0.45 and 0.54 for predicting no change"}}, "warnings": ["Nothing tests how far the two crystals would react in time, or whether this interface could be grown. Other faces, endings or oxygen contents can give very different values."], "caution": "Some of these results are doubtful; see the notes after them.", "substrate": {"formula": "Ba2ZrS4", "space_group": "I4/mmm", "lattice_lengths_A": [4.958, 4.958, 15.764], "face": "(001)", "cells_in_the_ending": 1, "outer_planes_before_relaxing": "S, Ba at 0.3 Å, ZrS₂ at 2.6 Å", "on_the_relaxed_bare_face": "each element's outermost atom lies at a depth of 0.0 Å for S, 0.4 Å for Ba and 2.5 Å for Zr", "hse06_gap_eV": 1.36, "r2scan_rvv10_gap_without_spin_orbit_coupling_eV": 0.9, "spin_orbit_coupling_included": true, "bare_ionisation_energy_eV": 4.9, "bare_electron_affinity_eV": 3.54}, "film": {"formula": "TaC", "space_group": "Fm-3m", "lattice_lengths_A": [4.455, 4.455, 4.455], "face": "(100)", "cells_in_the_ending": 1, "outer_planes_before_relaxing": "TaC, TaC at 2.2 Å", "on_the_relaxed_bare_face": "each element's outermost atom lies at a depth of 0.0 Å for C and 0.2 Å for Ta", "note": "The lattice lengths are the unstrained crystal's, and the bare levels the strained film's.", "bare_work_function_eV": 3.56}, "fit": "5 cells of TaC(100) on 2 of Ba₂ZrS₄(001), with [031] along [1-10], in 49.2 Å² and 102 atoms; the film is strained by −0.5% and −0.5% in the plane and +0.4% along its normal", "values": {"electron_barrier_eV": -0.17, "hole_barrier_eV": 1.53, "work_of_separation_J_per_m2": 0.77, "shortest_distance_across_A": 2.81, "interface_dipole_eV": 0.2}, "standard_errors": {"electron_barrier_eV": 0.2, "hole_barrier_eV": 0.2, "interface_dipole_eV": 0.2}, "definitions": {"electron_barrier_eV": "The substrate's conduction edge less the Fermi level.", "hole_barrier_eV": "The Fermi level less the substrate's valence edge.", "work_of_separation_J_per_m2": "The energy to part the interface into two relaxed slabs, with the film still strained.", "shortest_distance_across_A": "The shortest distance between an atom of the substrate and one of the film.", "interface_dipole_eV": "How far joining raises the film's levels against the substrate's, from where a common vacuum level puts them.", "standard_errors": "Rough allowances for tied endings, a field in a slab, charge in r²SCAN's bands or a semimetal's gap on the k-mesh. They aren't statistical, and leave out the method's own error."}, "search": ["the learned potential PET-MAD, with D3's dispersion, relaxed 32 placings, and has a work of separation of 0.87 J/m² for this one", "Ba₂ZrS₄ ends, before relaxing and in one cell of its face, in S, Ba at 0.3 Å, ZrS₂ at 2.6 Å", "TaC ends, before relaxing and in one cell of its face, in TaC, TaC at 2.2 Å"], "other_endings": [], "bonding": "shortest distance across 2.81 Å (Ta–S, the film's atom first); contacts within 1.17 times their covalent radii and 0.7 Å of both atoms' shortest: Ta–S 4.1 per nm² at 2.81 Å, C–Ba 4.1 per nm² at 3.17 Å, Ta–Ba 4.1 per nm² at 3.53–3.54 Å", "structure": {"cell_A": [[4.958, 4.958, 0.0], [-4.958, 4.958, 0.0], [0.0, 0.0, 48.0]], "symbols": "S Ba Zr S S Ba S S Ba Zr S S Ba S S Ba Zr S S Ba S S Ba Zr S S Ba S S Ba Zr S S Ba S S Ba Zr S S Ba S Ta C Ta C Ta C Ta C Ta C Ta C Ta C Ta C Ta C Ta C Ta C Ta C Ta C Ta C Ta C Ta C Ta C Ta C Ta C Ta C Ta C Ta C Ta C Ta C Ta C Ta C Ta C Ta C Ta C Ta C", "substrate_atoms": 42, "positions_from_the_learned_potential_A": [[4.95, 4.95, 6.63], [-2.47, 7.44, 7.07], [-4.96, 4.96, 9.17], [2.48, 4.96, 9.2], [0.01, 7.44, 9.21], [2.48, 2.48, 11.44], [0.0, 0.0, 11.78], [2.48, 2.48, 14.51], [0.0, 0.0, 14.85], [2.48, 2.48, 17.09], [-0.0, 7.44, 17.09], [2.48, 4.96, 17.09], [4.96, 4.96, 19.32], [2.48, 2.48, 19.67], [4.96, 4.96, 22.39], [2.48, 2.48, 22.73], [-0.01, 9.89, 24.92], [-2.48, 4.96, 25.15], [0.0, 2.48, 25.01], [2.43, 2.64, 27.04], [4.58, 4.79, 27.52], [-0.01, 4.95, 6.63], [-2.47, 2.48, 7.07], [0.0, 4.96, 9.17], [-2.48, 4.96, 9.2], [0.01, 2.48, 9.21], [2.48, 7.44, 11.44], [0.0, 4.96, 11.78], [2.48, 7.44, 14.51], [0.0, 4.96, 14.85], [2.48, 7.44, 17.09], [-0.0, 2.48, 17.09], [-2.48, 4.96, 17.09], [-0.0, 4.96, 19.32], [-2.48, 2.48, 19.67], [-0.0, 4.96, 22.39], [-2.48, 2.48, 22.73], [0.01, 4.98, 24.92], [2.48, 4.96, 24.78], [0.0, 7.43, 24.91], [2.53, 7.28, 27.04], [0.37, 5.12, 27.52], [-3.97, 5.46, 41.14], [-1.99, 6.45, 41.37], [-0.01, 2.48, 39.0], [-3.97, 5.46, 39.08], [-3.97, 5.46, 36.83], [3.96, 4.46, 36.83], [-0.01, 2.48, 34.58], [-3.98, 5.46, 34.64], [-4.03, 5.44, 32.45], [-0.01, 2.48, 32.37], [-0.0, 2.49, 30.33], [-3.94, 5.47, 30.16], [-0.99, 4.47, 41.14], [0.99, 5.46, 41.37], [-1.99, 6.45, 39.0], [-1.0, 4.46, 39.08], [-1.0, 4.46, 36.83], [-2.98, 3.47, 36.83], [-1.99, 6.45, 34.59], [-1.0, 4.47, 34.64], [-0.94, 4.49, 32.45], [-2.01, 6.45, 32.4], [-2.0, 6.44, 30.37], [-1.03, 4.45, 30.16], [-0.0, 7.44, 41.14], [-2.98, 3.47, 41.37], [3.96, 4.46, 39.0], [-0.01, 7.44, 39.08], [-0.01, 7.44, 36.83], [-1.99, 6.45, 36.83], [3.95, 4.47, 34.57], [-0.01, 7.44, 34.62], [-0.01, 7.44, 32.41], [3.97, 4.45, 32.3], [4.01, 4.49, 30.08], [-0.01, 7.44, 30.07], [2.97, 6.45, 41.14], [-0.0, 2.48, 41.37], [-2.98, 3.47, 39.0], [2.97, 6.45, 39.08], [2.97, 6.45, 36.83], [0.98, 5.46, 36.83], [-2.98, 3.47, 34.59], [2.97, 6.45, 34.6], [2.94, 6.37, 32.37], [-2.96, 3.47, 32.39], [-2.97, 3.49, 30.37], [2.97, 6.48, 30.01], [1.98, 3.48, 41.14], [3.96, 4.47, 41.37], [0.98, 5.46, 39.0], [1.98, 3.47, 39.08], [1.98, 3.47, 36.83], [-0.01, 2.48, 36.83], [0.99, 5.46, 34.57], [1.97, 3.48, 34.6], [2.01, 3.55, 32.37], [0.97, 5.47, 32.3], [0.93, 5.45, 30.08], [1.98, 3.45, 30.01]], "relaxed_positions_A": [[4.95, 4.95, 6.63], [-2.47, 7.44, 7.07], [-4.96, 4.96, 9.17], [2.48, 4.96, 9.2], [0.01, 7.44, 9.21], [2.48, 2.48, 11.44], [0.0, 0.0, 11.78], [2.48, 2.48, 14.51], [0.0, 0.0, 14.85], [2.48, 2.48, 17.09], [0.0, 7.44, 17.09], [2.48, 4.96, 17.09], [4.96, 4.96, 19.32], [2.48, 2.48, 19.67], [4.96, 4.96, 22.39], [2.48, 2.48, 22.73], [-0.01, 9.9, 24.99], [-2.48, 4.96, 25.13], [-0.0, 2.48, 25.01], [2.45, 2.64, 27.11], [4.61, 4.83, 27.54], [-0.01, 4.95, 6.63], [-2.47, 2.48, 7.07], [0.0, 4.96, 9.17], [-2.48, 4.96, 9.2], [0.01, 2.48, 9.21], [2.48, 7.44, 11.44], [0.0, 4.96, 11.78], [2.48, 7.44, 14.51], [0.0, 4.96, 14.85], [2.48, 7.44, 17.09], [0.0, 2.48, 17.09], [-2.48, 4.96, 17.09], [0.0, 4.96, 19.32], [-2.48, 2.48, 19.67], [0.0, 4.96, 22.39], [-2.48, 2.48, 22.73], [0.01, 4.98, 24.99], [2.48, 4.96, 24.78], [0.0, 7.44, 24.91], [2.51, 7.27, 27.11], [0.35, 5.09, 27.54], [-3.97, 5.46, 41.22], [-1.98, 6.45, 41.45], [-0.0, 2.48, 39.09], [-3.97, 5.46, 39.16], [-3.97, 5.46, 36.91], [3.96, 4.47, 36.91], [-0.0, 2.48, 34.66], [-3.97, 5.46, 34.72], [-3.99, 5.45, 32.51], [-0.0, 2.48, 32.45], [-0.0, 2.48, 30.39], [-3.94, 5.47, 30.25], [-0.99, 4.47, 41.22], [0.99, 5.46, 41.45], [-1.99, 6.45, 39.09], [-0.99, 4.47, 39.16], [-0.99, 4.47, 36.91], [-2.98, 3.48, 36.91], [-1.98, 6.45, 34.67], [-1.0, 4.47, 34.72], [-0.97, 4.47, 32.51], [-1.99, 6.45, 32.46], [-1.99, 6.43, 30.41], [-1.02, 4.46, 30.25], [0.0, 7.45, 41.22], [-2.97, 3.48, 41.45], [3.96, 4.47, 39.09], [-0.0, 7.44, 39.16], [-0.0, 7.44, 36.91], [-1.99, 6.45, 36.91], [3.96, 4.47, 34.66], [-0.0, 7.44, 34.71], [-0.0, 7.44, 32.48], [3.97, 4.46, 32.43], [3.99, 4.48, 30.25], [-0.0, 7.44, 30.19], [2.98, 6.45, 41.22], [0.0, 2.49, 41.45], [-2.98, 3.48, 39.09], [2.97, 6.45, 39.16], [2.97, 6.45, 36.91], [0.99, 5.46, 36.91], [-2.98, 3.48, 34.67], [2.97, 6.45, 34.7], [2.95, 6.42, 32.47], [-2.97, 3.47, 32.46], [-2.98, 3.49, 30.41], [2.97, 6.47, 30.14], [1.98, 3.48, 41.22], [3.97, 4.47, 41.45], [0.99, 5.46, 39.09], [1.98, 3.48, 39.16], [1.98, 3.48, 36.91], [-0.0, 2.48, 36.91], [0.99, 5.46, 34.66], [1.98, 3.47, 34.7], [2.01, 3.5, 32.47], [0.99, 5.46, 32.43], [0.97, 5.45, 30.25], [1.98, 3.46, 30.15]], "largest_force_eV_per_A": 0.037}, "notes_on_the_results": {"known_limit": "Against measurements of liquid metals on crystals with a gap, this method's works of separation did worse than predicting no change. They are those of ideal, clean faces, and can be many times the measured ones, above all on diamond, SiC and nitrides. Our DFT code often warns that a k-mesh, which is shifted off Γ, lacks the crystal's symmetry. For 107 bulk crystals with that warning, the HSE06 gaps were within 0.1 eV of VASP's. Its effect on the slabs is untested. ", "warnings": ["The Fermi level has reached r²SCAN's own conduction band, whose carriers hold it back, so the barriers are less sure. The edges are read just behind the relaxed atoms.", "A negative barrier's size isn't reliable, since the edges were corrected after the charge had settled, and the k-mesh misses the band's extremum. It means that there is little or no barrier, and that the other is about the gap."]}, "run_times": ["structure search with the learned potential PET-MAD and D3 (102 atoms): 137 s on 16 vCPUs (AMD EPYC).", "r²SCAN+rVV10 potentials and edges of a bulk crystal in our DFT code (7 atoms): 7 s on 16 vCPUs (AMD EPYC).", "HSE06 band edges of a bulk crystal in our DFT code (7 atoms): 10 s on 16 vCPUs (AMD EPYC).", "r²SCAN+rVV10 relaxation of a slab in our DFT code, 3 runs (42 to 102 atoms): 43 to 273 s each on 16 vCPUs (AMD EPYC).", "r²SCAN+rVV10 single point of a slab in our DFT code, 3 runs (42 to 102 atoms): 54 to 259 s each on 16 vCPUs (AMD EPYC)."]}